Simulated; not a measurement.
{"series": "Pairs of Cl on a site of O with a defect on a site of Cu in cuprite Cu2O, at the charge -1", "what_changes": "the partner", "about": "These values are gathered from the members' own records, and the series may have further members that aren't given here. A pair of members is compared in the methods that have both. The methods disagree on it if two put it in opposite orders, each by more than any stated margin, and it's otherwise too close to tell if one is within that margin. Signs are counted likewise. A percentage is null where the mean size is within the margin. Agreement between methods doesn't show that they're right.", "quantities": [{"quantity": "the relaxation volume with the Fermi level tied to the valence band's edge, in Å³", "methods_and_checks": ["Plane-wave PAW DFT, from supercells' stresses, with each method on its own lattice. Against measurements, and as a share of their mean size, HSE06 missed the volumes of 12 dopants in Si, Ge, GaAs and diamond by 20% on average, the pressure shifts of 16 levels in Si, Ge, GaAs and InP by 19%, and the traceless dipoles of 6 defects in Si and diamond by 26%, with every clear sign right. Most of those levels' shifts are largely the band's own. No other host was checked, and so no oxide or nitride."], "members": [{"member": "Mg on a site of Cu", "HSE06": -3.3, "DD-r²SCAN": -6.9, "r²SCAN": -8.9}, {"member": "a vacancy of Cu", "HSE06": -4.8, "DD-r²SCAN": -6.5, "r²SCAN": -7.2}], "agreement": {"margin": 0.7, "all methods": {"on_each_member's_sign": {"agree": 2, "disagree": 0}, "on_each_pair's_order": {"agree": 0, "disagree": 1}}, "DD-r²SCAN against HSE06": {"on_each_member's_sign": {"agree": 2, "disagree": 0}, "on_each_pair's_order": {"agree": 0, "disagree": 0, "too_close_to_tell": 1}, "mean_difference": -2.65, "mean_absolute_difference_as_percent_of_the_mean_size": 65.4, "mean_absolute_difference_in_changes_between_members_as_percent_of_their_mean_size": 126.7}, "r²SCAN against HSE06": {"on_each_member's_sign": {"agree": 2, "disagree": 0}, "on_each_pair's_order": {"agree": 0, "disagree": 1}, "mean_difference": -4.0, "mean_absolute_difference_as_percent_of_the_mean_size": 98.8, "mean_absolute_difference_in_changes_between_members_as_percent_of_their_mean_size": 213.3}}}]}